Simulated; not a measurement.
{"material": "Pnma SrV₂O₆(001) on R-3m GaGeTe(0001)", "family": "junctions of semiconductors and insulators", "design": {"substrate": "GaGeTe", "film": "SrV2O6", "fit": 1}, "method": "One abrupt interface between two stoichiometric slabs in vacuum, at 0 K, with the film strained to the substrate. Indices are on the axes of each space group's standard setting. Each crystal was relaxed beforehand in r²SCAN+rVV10 in VASP. The learned potential PET-MAD ranked its faces and endings, and with D3 chose the arrangement, and but for magnetic metals and some other magnets set the film's thinning and inner displacements and each slab's far face, which DFT holds as they are. r²SCAN+rVV10 in our DFT code (PAW, 480 eV, dipole correction) relaxed up to 6 Å on each side of the interface, and the same atoms of each slab alone, for up to three pairs of endings. The values are those of the pair with the highest work of separation less the cost of its two cuts, which is the potential's less what the bare slabs gain in DFT. Band edges are those of the unstrained bulk crystals in HSE06, plus any spin–orbit shift from r²SCAN in VASP, lined up by the atoms' potentials in each slab's middle, and followed to the interface along any field there.", "check_against_measurements": {"summary": "The valence offsets were compared with published measurements on 103 pairs, whatever face was measured, and the conduction offsets on 40, many of them derived from measured gaps. They were 0.91 and 0.93 eV off (root mean square). Half of the valence offsets were within 0.38 eV, but 19 missed by over 1 eV, and the worst by 3.9 eV. Sorted afterwards, those with a face that is said to be made neutral by a partly filled plane, or with a warning of a field, did no better than predicting no change, and those with a gap of over 6 eV were about 1.2 eV off. The work and the dipole are unchecked. About a fifth of the library was added after this comparison: most of its magnets, ordered alloys and semimetals, every crystal of over 24 atoms, and those with Pr, Nd or a noble gas.", "properties": {"valence offset": {"bar": "missed, with a mean error in a change of 0.92 eV, against a bar of 0.35 and 1.76 for predicting no change", "least_change_taken_as_resolved": "0.95 eV"}, "conduction offset": {"bar": "missed, with a mean error in a change of 0.70 eV, against a bar of 0.35 and 1.42 for predicting no change", "least_change_taken_as_resolved": "0.95 eV"}}}, "known_limit": "Our DFT code often warns that a k-mesh, which is shifted off Γ, lacks the crystal's symmetry. For 107 bulk crystals with that warning, the HSE06 gaps were within 0.1 eV of VASP's. Its effect on the slabs is untested.", "warnings": ["Spin–orbit coupling may close or invert GaGeTe's gap, which these edges don't allow for, so they may be out by a few tenths of an eV.", "Only those faces of SrV₂O₆ that have small cells were tried, so it may have one of lower energy.", "Nothing tests how far the two crystals would react in time, or whether this interface could be grown. Other faces, endings or oxygen contents can give very different values."], "substrate": {"formula": "GaGeTe", "space_group": "R-3m", "lattice_lengths_A": [4.054, 4.054, 35.182], "face": "(0001)", "cells_in_the_ending": 1, "outer_planes_before_relaxing": "Te, Ga at 1.3 Å", "on_the_relaxed_bare_face": "each element's outermost atom lies at a depth of 0.0 Å for Te, 1.3 Å for Ga and 3.7 Å for Ge", "hse06_gap_eV": 0.8, "r2scan_rvv10_gap_without_spin_orbit_coupling_eV": 0.51, "spin_orbit_coupling_included": true, "bare_ionisation_energy_eV": 4.62, "bare_electron_affinity_eV": 3.82}, "film": {"formula": "SrV2O6", "space_group": "Pnma", "lattice_lengths_A": [9.663, 3.646, 12.536], "face": "(001)", "cells_in_the_ending": 1, "outer_planes_before_relaxing": "O, VO₂ at 0.7 Å, SrVO at 1.2 Å, O at 2.4 Å", "on_the_relaxed_bare_face": "each element's outermost atom lies at a depth of 0.0 Å for O, 0.6 Å for V and 1.1 Å for Sr", "note": "The lattice lengths are the unstrained crystal's, and the bare levels the strained film's.", "hse06_gap_eV": 4.21, "r2scan_rvv10_gap_without_spin_orbit_coupling_eV": 2.97, "spin_orbit_coupling_included": true, "bare_ionisation_energy_eV": 8.1, "bare_electron_affinity_eV": 3.89}, "fit": "2 cells of SrV₂O₆(001) on 5 of GaGeTe(0001), with [010] along [10-10], in 71.2 Å² and 168 atoms; the film is strained by +4.9% and −3.7% in the plane and +0.2% along its normal", "values": {"valence_offset_eV": -3.48, "conduction_offset_eV": -0.08, "work_of_separation_J_per_m2": 0.27, "shortest_distance_across_A": 3.23, "interface_dipole_eV": -0.01, "alignment": "between types I and II, as the two conduction edges are nearly level"}, "standard_errors": {}, "definitions": {"valence_offset_eV": "The film's valence edge less the substrate's.", "conduction_offset_eV": "The film's conduction edge less the substrate's.", "work_of_separation_J_per_m2": "The energy to part the interface into two relaxed slabs, with the film still strained.", "shortest_distance_across_A": "The shortest distance between an atom of the substrate and one of the film.", "interface_dipole_eV": "How far joining raises the film's levels against the substrate's, from where a common vacuum level puts them."}, "search": ["the learned potential PET-MAD, with D3's dispersion, relaxed 32 placings, and has a work of separation of 0.29 J/m² for this one", "GaGeTe ends, before relaxing and in one cell of its face, in Te, Ga at 1.3 Å", "SrV₂O₆ ends, before relaxing and in one cell of its face, in O, VO₂ at 0.7 Å, SrVO at 1.2 Å, O at 2.4 Å"], "other_endings": [], "bonding": "shortest distance across 3.23 Å (O–Te, the film's atom first); contacts within 1.17 times their covalent radii and 0.7 Å of both atoms' shortest: none", "structure": {"cell_A": [[0.0, 7.022, 0.0], [-10.135, -3.511, 0.0], [0.0, 0.0, 53.76]], "symbols": "Te Ga Ge Ge Ga Te Te Ga Ge Ge Ga Te Te Ga Ge Ge Ga Te Te Ga Ge Ge Ga Te Te Ga Ge Ge Ga Te Te Ga Ge Ge Ga Te Te Ga Ge Ge Ga Te Te Ga Ge Ge Ga Te Te Ga Ge Ge Ga Te Te Ga Ge Ge Ga Te O O V O O Sr V O O O O V Sr O O V O O O O V O O Sr V O O O O V Sr O O V O O O O V O O Sr V O O O O V Sr O O V O O O O V O O Sr V O O O O V Sr O O V O O O O V O O Sr V O O O O V Sr O O V O O O O V O O Sr V O O O O V Sr O O V O O", "substrate_atoms": 60, "positions_from_the_learned_potential_A": [[-8.1, 0.0, 6.67], [-6.07, 1.17, 7.93], [-6.08, 1.17, 10.35], [-8.11, 2.34, 11.17], [-8.11, 2.34, 13.59], [-6.08, 3.51, 14.85], [-8.11, 2.34, 18.42], [-10.13, 3.51, 19.68], [-6.08, 3.51, 22.1], [-6.08, 1.17, 22.92], [-6.07, 1.18, 25.36], [-8.12, 2.34, 26.59], [-4.05, 0.0, 6.67], [-2.02, 1.17, 7.93], [-2.03, 1.17, 10.35], [-4.05, 2.34, 11.17], [-4.05, 2.34, 13.59], [-2.03, 3.51, 14.85], [-4.05, 2.34, 18.42], [-6.08, 3.51, 19.68], [-2.03, 3.51, 22.1], [-2.03, 1.17, 22.9], [-2.05, 1.19, 25.32], [-4.06, 2.36, 26.58], [-6.07, 3.51, 6.67], [-4.05, 4.68, 7.93], [-4.05, 4.68, 10.35], [-6.08, -1.17, 11.17], [-6.08, -1.17, 13.59], [-4.05, -0.0, 14.85], [-6.08, -1.17, 18.42], [-8.11, 0.0, 19.68], [-4.05, -0.0, 22.1], [-4.06, 4.69, 22.91], [-4.06, 4.67, 25.34], [-6.08, -1.17, 26.62], [-10.13, 3.51, 6.67], [-8.1, -2.34, 7.93], [-8.11, -2.34, 10.35], [-10.13, -1.17, 11.17], [-0.0, 2.34, 13.59], [-8.11, -0.0, 14.85], [-10.13, -1.17, 18.42], [-2.03, 3.51, 19.68], [-8.11, -0.0, 22.1], [-8.11, -2.34, 22.92], [-8.12, -2.32, 25.36], [-0.02, 2.34, 26.58], [-2.02, 3.51, 6.67], [-10.13, 1.17, 7.93], [-10.13, 1.17, 10.35], [-2.03, 5.85, 11.17], [-2.03, 5.85, 13.59], [-0.0, 7.02, 14.85], [-2.03, 5.85, 18.42], [-4.05, -0.0, 19.68], [-0.0, 7.02, 22.1], [-10.13, 1.17, 22.91], [-0.01, 4.67, 25.34], [-2.03, 5.86, 26.52], [-9.41, -2.71, 47.09], [-7.22, -0.96, 46.87], [-7.85, -2.71, 46.52], [-5.58, 4.31, 46.58], [-3.51, 2.56, 46.41], [-1.62, 0.81, 46.0], [-5.19, 2.56, 46.11], [-8.01, -2.71, 44.9], [-0.56, 2.57, 44.53], [-5.48, -0.95, 44.47], [-3.01, 0.82, 44.02], [-0.17, 2.56, 42.92], [-6.6, 4.3, 42.91], [-8.66, -0.95, 42.74], [-0.58, 0.81, 42.42], [-2.72, 0.82, 42.44], [-2.19, 2.57, 42.12], [-4.23, 0.83, 41.68], [-6.46, -0.99, 41.03], [-8.49, -2.72, 40.55], [-7.95, -0.95, 40.22], [-10.09, -0.97, 40.27], [-2.01, 0.85, 40.0], [-4.03, 2.56, 39.84], [-0.37, 0.77, 39.76], [-7.66, -0.98, 38.64], [-5.12, 0.78, 38.3], [-0.05, 0.78, 38.14], [-2.59, 2.53, 37.8], [-5.44, 4.29, 36.67], [-9.09, -0.95, 36.59], [-7.08, 4.35, 36.44], [-5.02, 2.54, 36.16], [-2.89, 2.56, 36.21], [-3.42, 0.79, 35.89], [-1.39, 2.52, 35.4], [-9.3, -2.68, 34.75], [-7.26, -0.94, 34.3], [-7.79, -2.69, 33.98], [-5.65, 4.32, 34.0], [-3.61, 2.56, 33.71], [-1.54, 0.79, 33.56], [-5.25, 2.56, 33.5], [-8.08, -2.69, 32.4], [-0.4, 2.55, 31.96], [-5.62, -0.96, 31.87], [-2.96, 0.87, 31.57], [-0.12, 2.55, 30.33], [-6.68, 4.32, 30.42], [-8.59, -0.96, 30.01], [-0.53, 0.79, 29.86], [-2.77, 0.8, 29.97], [-2.15, 2.54, 29.54], [-4.31, 0.76, 29.33], [-9.41, 0.8, 47.09], [-7.22, 2.55, 46.87], [-7.85, 0.8, 46.52], [-5.58, 0.8, 46.58], [-3.51, -0.95, 46.41], [-1.62, 4.32, 46.0], [-5.19, -0.95, 46.11], [-8.01, 0.8, 44.9], [-0.56, 6.08, 44.53], [-5.48, 2.56, 44.47], [-3.01, 4.33, 44.02], [-0.17, 6.07, 42.92], [-6.6, 0.79, 42.91], [-8.66, 2.56, 42.74], [-0.58, 4.32, 42.42], [-2.72, 4.33, 42.44], [-2.19, 6.08, 42.12], [-4.23, 4.34, 41.68], [-6.46, 2.52, 41.03], [-8.49, 0.79, 40.55], [-7.95, 2.56, 40.22], [-10.09, 2.54, 40.27], [-2.01, 4.36, 40.0], [-4.03, -0.95, 39.84], [-0.37, 4.28, 39.76], [-7.66, 2.53, 38.64], [-5.12, 4.3, 38.3], [-0.05, 4.29, 38.14], [-2.59, 6.04, 37.8], [-5.44, 0.78, 36.67], [-9.09, 2.56, 36.59], [-7.08, 0.84, 36.44], [-5.02, -0.97, 36.16], [-2.89, -0.95, 36.21], [-3.42, 4.3, 35.89], [-1.39, 6.03, 35.4], [-9.3, 0.83, 34.75], [-7.26, 2.57, 34.29], [-7.79, 0.81, 33.98], [-5.65, 0.8, 33.99], [-3.6, -0.96, 33.68], [-1.54, 4.29, 33.56], [-5.24, -0.95, 33.5], [-8.09, 0.8, 32.4], [-0.42, 6.05, 32.01], [-5.62, 2.56, 31.88], [-2.97, 4.23, 31.56], [-0.14, 6.06, 30.38], [-6.68, 0.8, 30.44], [-8.6, 2.56, 30.07], [-0.53, 4.31, 29.85], [-2.77, 4.29, 29.96], [-2.16, 6.06, 29.69], [-4.3, 4.31, 29.31]], "relaxed_positions_A": [[-8.1, 0.0, 6.67], [-6.07, 1.17, 7.93], [-6.08, 1.17, 10.35], [-8.11, 2.34, 11.17], [-8.11, 2.34, 13.59], [-6.08, 3.51, 14.85], [-8.11, 2.34, 18.42], [-10.13, 3.51, 19.68], [-6.08, 3.51, 22.1], [-6.08, 1.17, 22.89], [-6.06, 1.18, 25.32], [-8.09, 2.34, 26.58], [-4.05, 0.0, 6.67], [-2.02, 1.17, 7.93], [-2.03, 1.17, 10.35], [-4.05, 2.34, 11.17], [-4.05, 2.34, 13.59], [-2.03, 3.51, 14.85], [-4.05, 2.34, 18.42], [-6.08, 3.51, 19.68], [-2.03, 3.51, 22.1], [-2.02, 1.17, 22.89], [-2.03, 1.19, 25.31], [-4.05, 2.35, 26.58], [-6.07, 3.51, 6.67], [-4.05, 4.68, 7.93], [-4.05, 4.68, 10.35], [-6.08, -1.17, 11.17], [-6.08, -1.17, 13.59], [-4.05, 0.0, 14.85], [-6.08, -1.17, 18.42], [-8.11, 0.0, 19.68], [-4.05, 0.0, 22.1], [-4.06, 4.69, 22.9], [-4.05, 4.67, 25.32], [-6.08, -1.16, 26.61], [-10.13, 3.51, 6.67], [-8.1, -2.34, 7.93], [-8.11, -2.34, 10.35], [-10.13, -1.17, 11.17], [0.0, 2.34, 13.59], [-8.11, 0.0, 14.85], [-10.13, -1.17, 18.42], [-2.03, 3.51, 19.68], [-8.11, 0.0, 22.1], [-8.1, -2.34, 22.9], [-8.11, -2.32, 25.33], [-0.01, 2.34, 26.59], [-2.02, 3.51, 6.67], [-10.13, 1.17, 7.93], [-10.13, 1.17, 10.35], [-2.03, 5.85, 11.17], [-2.03, 5.85, 13.59], [0.0, 7.02, 14.85], [-2.03, 5.85, 18.42], [-4.05, 0.0, 19.68], [0.0, 7.02, 22.1], [-10.13, 1.17, 22.89], [0.0, 4.67, 25.31], [-2.02, 5.85, 26.53], [-9.41, -2.72, 47.09], [-7.23, -0.96, 46.88], [-7.86, -2.72, 46.52], [-5.58, 4.3, 46.59], [-3.52, 2.55, 46.42], [-1.62, 0.8, 46.01], [-5.2, 2.55, 46.11], [-8.01, -2.72, 44.91], [-0.56, 2.56, 44.54], [-5.48, -0.96, 44.48], [-3.02, 0.81, 44.03], [-0.18, 2.56, 42.93], [-6.61, 4.29, 42.92], [-8.67, -0.96, 42.74], [-0.58, 0.8, 42.43], [-2.72, 0.81, 42.45], [-2.2, 2.57, 42.13], [-4.24, 0.82, 41.69], [-6.47, -1.0, 41.04], [-8.49, -2.73, 40.55], [-7.96, -0.95, 40.23], [-10.09, -0.97, 40.28], [-2.01, 0.84, 40.01], [-4.04, 2.56, 39.85], [-0.37, 0.77, 39.77], [-7.66, -0.99, 38.64], [-5.12, 0.78, 38.3], [-0.05, 0.77, 38.14], [-2.6, 2.52, 37.81], [-5.44, 4.28, 36.67], [-9.1, -0.96, 36.6], [-7.08, 4.35, 36.44], [-5.03, 2.54, 36.17], [-2.89, 2.55, 36.22], [-3.43, 0.78, 35.9], [-1.4, 2.52, 35.41], [-9.31, -2.69, 34.76], [-7.28, -0.95, 34.31], [-7.79, -2.7, 33.98], [-5.66, 4.32, 34.01], [-3.62, 2.55, 33.73], [-1.52, 0.78, 33.57], [-5.25, 2.56, 33.51], [-8.09, -2.69, 32.4], [-0.39, 2.55, 32.0], [-5.61, -0.96, 31.88], [-2.97, 0.86, 31.62], [-0.12, 2.54, 30.37], [-6.69, 4.31, 30.4], [-8.59, -0.96, 30.05], [-0.52, 0.78, 29.91], [-2.79, 0.8, 30.02], [-2.15, 2.54, 29.6], [-4.33, 0.76, 29.4], [-9.41, 0.79, 47.09], [-7.23, 2.55, 46.88], [-7.86, 0.79, 46.52], [-5.58, 0.79, 46.59], [-3.52, -0.96, 46.42], [-1.62, 4.31, 46.01], [-5.2, -0.96, 46.11], [-8.01, 0.8, 44.91], [-0.56, 6.07, 44.54], [-5.48, 2.55, 44.48], [-3.02, 4.32, 44.03], [-0.18, 6.07, 42.93], [-6.61, 0.78, 42.92], [-8.67, 2.55, 42.74], [-0.58, 4.31, 42.43], [-2.72, 4.32, 42.45], [-2.2, 6.08, 42.13], [-4.24, 4.33, 41.69], [-6.47, 2.51, 41.04], [-8.49, 0.78, 40.55], [-7.96, 2.56, 40.23], [-10.09, 2.54, 40.28], [-2.01, 4.35, 40.01], [-4.04, -0.95, 39.85], [-0.37, 4.28, 39.77], [-7.66, 2.52, 38.64], [-5.12, 4.29, 38.3], [-0.05, 4.29, 38.14], [-2.6, 6.03, 37.81], [-5.44, 0.77, 36.67], [-9.1, 2.55, 36.6], [-7.08, 0.84, 36.44], [-5.03, -0.97, 36.17], [-2.89, -0.96, 36.22], [-3.43, 4.29, 35.9], [-1.4, 6.03, 35.41], [-9.31, 0.82, 34.76], [-7.28, 2.56, 34.29], [-7.8, 0.81, 33.98], [-5.66, 0.8, 34.01], [-3.61, -0.96, 33.7], [-1.53, 4.29, 33.56], [-5.24, -0.95, 33.5], [-8.09, 0.79, 32.4], [-0.4, 6.05, 32.06], [-5.61, 2.55, 31.88], [-2.98, 4.23, 31.6], [-0.13, 6.05, 30.43], [-6.7, 0.79, 30.4], [-8.6, 2.55, 30.12], [-0.52, 4.31, 29.89], [-2.78, 4.29, 30.0], [-2.17, 6.06, 29.74], [-4.31, 4.31, 29.36]], "largest_force_eV_per_A": 0.04}, "notes_on_the_results": {"warnings": ["In the slab of SrV₂O₆, the elements' potentials have shifted from the bulk's by amounts that differ by 0.27 eV, and their mean places its edges."]}, "run_times": ["structure search with the learned potential PET-MAD and D3 (168 atoms): 369 s on 16 vCPUs (AMD EPYC).", "r²SCAN+rVV10 potentials and edges of a bulk crystal in our DFT code, 2 runs (6 to 36 atoms): 5 to 26 s each on 16 vCPUs (AMD EPYC, Intel Xeon).", "HSE06 band edges of a bulk crystal in our DFT code (6 atoms): 15 s on 16 vCPUs (AMD EPYC).", "HSE06 band edges of a bulk crystal in our DFT code (36 atoms): 17 s on 60 vCPUs (AMD EPYC).", "r²SCAN+rVV10 relaxation of a slab in our DFT code, 3 runs (60 to 168 atoms): 96 to 894 s each on 16 vCPUs (AMD EPYC, Intel Xeon).", "r²SCAN+rVV10 single point of a slab in our DFT code, 3 runs (60 to 168 atoms): 37 to 412 s each on 16 vCPUs (AMD EPYC)."]}